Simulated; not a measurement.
{"formula": "TaWAl6", "space_group": "P4/mmm", "property": "orbital make-up of the electronic states", "method": {"name": "r²SCAN, with Löwdin's projections of the states", "program": "our DFT code", "known_error": "In our tests on 61 crystals, our DFT code and VASP agreed within 0.05 eV on a centre and 1 point on a share nine times in ten, but another choice of orbitals often changes a share by 10 to 60% of itself, and typically moves a centre by 0.1 eV, or by 0.3 for an early metal's d and 0.7 for a metal's p."}, "notes": ["Our DFT code projects the states on free atoms' orbitals, made orthogonal by Löwdin's method, and our own script averages over energy, so counts and shares are approximate.", "A shell's centre is the mean energy of the middle 80% of its filled states, over all its element's atoms, and its marks are the means around their 10% and 90% points. Its count includes its share of the bonds, so a formally empty shell has one too.", "Energies are from the Fermi level, and states are counted down to −17 eV. A shell may have gaps between its marks, so its centre is a mean and needn't be a level. Weight in a distant band can pull a mark far out, and the centre too.", "Densities of states are of both spins, and are converged to about 5%, except beside narrow peaks and in dips. Those at the Fermi level are averaged over about 0.1 eV, so beside a steep edge they take in its tail.", "The rest of the states lies in shells that aren't named, such as most elements' outer s, or in no orbital, as between the atoms. Most metals' empty p shells aren't projected on, so their neighbours' counts and shares take in part of that weight.", "These states are calculated without spin–orbit coupling, which would split Ta 5d and W 5d."], "values": {"filled_shells": {"Ta 5d": {"electrons_per_atom": 4.5, "centre_eV": -2.86, "lower_mark_eV": -6.1, "upper_mark_eV": -1.1}, "W 5d": {"electrons_per_atom": 5.5, "centre_eV": -3.04, "lower_mark_eV": -6.1, "upper_mark_eV": -1.0}, "Al 3p": {"electrons_per_atom": 2.1, "centre_eV": -4.8, "lower_mark_eV": -9.0, "upper_mark_eV": -2.0}}, "states_at_the_fermi_level_per_eV_per_atom": 0.4, "mean_states_per_eV_per_atom_in_ranges_from_the_fermi_level": {"−1.5 to 0 eV": 0.2, "−0.3 to 0 eV": 0.28, "0 to 0.3 eV": 0.52, "0 to 1.5 eV": 0.6}, "shares_at_the_fermi_level_percent": {"W 5d": 38, "Al 3p": 25, "Ta 5d": 14, "the rest": 23}, "states_at_the_fermi_level_per_eV_per_atom_of_its_element": {"Ta 5d": 0.45, "W 5d": 1.25, "Al 3p": 0.13}}, "structure": {"cell": {"a": 3.822, "c": 8.36}, "sites": [["Ta", "1a", 0, 0, 0], ["W", "1d", 0.5, 0.5, 0.5], ["Al", "1b", 0, 0, 0.5], ["Al", "1c", 0.5, 0.5, 0], ["Al", "4i", 0, 0.5, 0.2534]], "relaxed_in": "r²SCAN", "starting_structure": "a guess, made by putting other elements into another crystal's structure, and relaxing or resizing it with learned potentials"}, "ground_state": {"method": "r²SCAN", "program": "our DFT code", "energy_above_hull_meV_per_atom": 32, "magnetic_order": "none"}, "notes_on_the_results": {"notes": ["Within 1.5 eV of the Fermi level the density of states, per eV and atom and averaged over about 0.1 eV, is highest (0.73) at +1.30 eV. Within 1.5 eV of the Fermi level it is lowest (0.062) at −0.60 eV."]}, "run_times": {"this_property": ["Our DFT code, r²SCAN single point with density of states (8 atoms, 405 k-points, 2,312-point k-mesh for the density of states): 24 s on 4 vCPUs (AMD EPYC)."]}}